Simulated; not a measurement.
{"formula": "TaNb3(PO4)6", "space_group": "R3", "property": "orbital make-up of the electronic states", "method": {"name": "r²SCAN, with Löwdin's projections of the states", "program": "our DFT code", "known_error": "In our tests on 61 crystals, our DFT code and VASP agreed within 0.05 eV on a centre and 1 point on a share nine times in ten, but another choice of orbitals often changes a share by 10 to 60% of itself, and typically moves a centre by 0.1 eV, or by 0.3 for an early metal's d and 0.7 for a metal's p."}, "notes": ["Our DFT code projects the states on free atoms' orbitals, made orthogonal by Löwdin's method, and our own script averages over energy, so counts and shares are approximate.", "A shell's centre is the mean energy of the middle 80% of its filled states, over all its element's atoms, and its marks are the means around their 10% and 90% points. Its count includes its share of the bonds, so a formally empty shell has one too.", "Energies are from the valence-band top, and states are counted down to −12 eV. A shell may have gaps between its marks, so its centre is a mean and needn't be a level. Weight in a distant band can pull a mark far out, and the centre too.", "The shares of the highest filled and the lowest empty state are means over any states that are degenerate with them. Those within 0.3 eV can differ, since a flatter band nearby can outweigh that state.", "The rest of the states lies in shells that aren't named, such as most elements' outer s, or in no orbital, as between the atoms. Most metals' empty p shells aren't projected on, so their neighbours' counts and shares take in part of that weight.", "These states are calculated without spin–orbit coupling, which would split Ta 5d.", "The remaining notes are on the crystal's structure and ground state.", "r²SCAN can choose the wrong magnetic order, or give one to a crystal that really has none."], "caution": "Some of these results are doubtful; see the notes after them.", "values": {"filled_shells": {"Ta 5d": {"electrons_per_atom": 2.0, "centre_eV": -7.65, "lower_mark_eV": -10.5, "upper_mark_eV": -5.2}, "Nb 4d": {"electrons_per_atom": 2.5, "centre_eV": -6.36, "lower_mark_eV": -10.3, "upper_mark_eV": -0.1}, "P 3p": {"electrons_per_atom": 1.0, "centre_eV": -8.71, "lower_mark_eV": -10.2, "upper_mark_eV": -5.7}, "O 2p": {"electrons_per_atom": 4.8, "centre_eV": -6.34, "lower_mark_eV": -9.7, "upper_mark_eV": -4.1}}, "shares_within_0.3_eV_of_the_valence_band_top_percent": {"Nb 4d": 71, "O 2p": 18, "P 3p": 4, "Ta 5d": 1, "the rest": 6}, "shares_within_0.3_eV_of_the_conduction_band_bottom_percent": {"Nb 4d": 68, "O 2p": 18, "P 3p": 5, "Ta 5d": 3, "the rest": 6}, "shares_of_the_highest_filled_state_percent": {"Nb 4d": 71, "O 2p": 21, "P 3p": 2, "Ta 5d": 1, "the rest": 5}, "shares_of_the_lowest_empty_state_percent": {"Nb 4d": 67, "O 2p": 19, "P 3p": 5, "Ta 5d": 4, "the rest": 6}, "other_spins_edge_below_the_valence_band_top_eV": 3.6, "other_spins_edge_above_the_conduction_band_bottom_eV": 0.31, "top_and_bottom_have_opposite_spins": false}, "structure": {"cell": {"a": 8.785, "c": 21.978}, "sites": [["Ta", "3a", 0, 0, -0.0007], ["Nb", "3a", 0, 0, 0.2169], ["Nb", "3a", 0, 0, 0.4982], ["Nb", "3a", 0, 0, 0.7158], ["P", "9b", -0.0011, 0.2838, 0.1084], ["P", "9b", 0.0038, 0.7177, 0.6067], ["O", "9b", 0.0235, 0.1972, 0.7659], ["O", "9b", 0.0184, 0.19, 0.0522], ["O", "9b", 0.0311, 0.8264, 0.2675], ["O", "9b", 0.0364, 0.8306, 0.5503], ["O", "9b", 0.1573, 0.6821, 0.3299], ["O", "9b", 0.1645, 0.6931, 0.6159], ["O", "9b", 0.1651, 0.4626, 0.1135], ["O", "9b", 0.16, 0.4612, 0.8318]], "relaxed_in": "r²SCAN", "starting_structure": "a guess, made by putting other elements into another crystal's structure, and relaxing or resizing it with learned potentials"}, "ground_state": {"method": "r²SCAN", "program": "our DFT code", "energy_above_hull_meV_per_atom": 0, "magnetic_order": "ferromagnetic"}, "notes_on_the_results": {"notes": ["What a shell has below the lowest energy that is counted, as in the 2s bands of N, O and F, is left out, so its count can be short. That limit may run through a band here, so the marks and centres of P 3p may depend on it.", "The remaining notes are on the crystal's structure and ground state.", "Without a U, the gap in r²SCAN of a compound with moments on an open d shell can be several times too narrow."]}, "run_times": {"this_property": ["Our DFT code, r²SCAN single point with density of states (34 atoms, 4×4×4 k-mesh, 8×8×8 k-mesh for the density of states, spin-polarised): 4.2 min on 16 vCPUs (AMD EPYC)."]}}